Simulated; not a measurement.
{"formula": "Y10NiSb5", "space_group": "Pmc2_1", "property": "magnetic ground state among collinear orders", "method": {"name": "r²SCAN+rVV10", "program": "dft", "known_error": "On metals with no moment on V to Ni or in an f shell in our tests, it told rightly whether a magnet has a net moment or is an antiferromagnet in 4 of 7, gave moments to 7 of 18 that have no magnetic order, and made weak magnets' moments several times too large. Its competing phases and elements may have used any of our builds. Put on one zero, their energies agreed within 0.13 meV per atom in nine of ten, but about one magnetic run in fifty ended in another state."}, "notes": ["The moments are spins alone, and a site's is that within a sphere whose radius is about 0.4 of its atom's shortest bond.", "A label such as Y3 counts that element's sites, in the structure's order.", "The values with spin–orbit coupling rest on a further run, with no atom moved and the spins started along c. All the others leave it out."], "caution": "Some of these results are doubtful; see the notes after them.", "structure": {"cell": {"a": 9.134, "b": 7.985, "c": 11.956}, "sites": [["Y", "2a", 0, 0.0913, 0], ["Y", "2a", 0, 0.2013, 0.2932], ["Y", "2a", 0, 0.3789, 0.5999], ["Y", "2b", 0.5, 0.0945, 0.0065], ["Y", "2b", 0.5, 0.2695, 0.2907], ["Y", "2b", 0.5, 0.4214, 0.5692], ["Y", "4c", 0.1864, 0.4368, 0.8624], ["Y", "4c", 0.2782, 0.069, 0.7273], ["Ni", "2a", 0, 0.1739, 0.7827], ["Sb", "2b", 0.5, 0.3421, 0.8183], ["Sb", "4c", 0.2422, 0.3167, 0.1214], ["Sb", "4c", 0.2574, 0.1836, 0.4666]], "relaxed_in": "r²SCAN+rVV10", "starting_structure": "a guess, made by putting other elements into another crystal's structure, and relaxing or resizing it with learned potentials"}, "values": {"magnetic_order": "ferromagnetic", "kind_of_order_is_decided_in_this_method": false, "net_moment_μB_per_formula_unit": 2.26, "magnetisation_T": 0.06, "site_moments_μB": {"Y3": 0.07, "Y4": 0.08, "Y5": 0.14, "Y6": 0.17, "Y7": 0.09, "Y8": 0.08, "Ni": 0.06}, "spin_polarisation_at_fermi_level_percent": -9, "with_spin_orbit": {"sizes_of_spin_moments_μB": {"Y": {"from": 0.01, "to": 0.17}}, "net_spin_moment_μB_per_formula_unit": 2.34}, "without_it_on_the_same_k_points": {"sizes_of_spin_moments_μB": {"Y": {"from": 0.01, "to": 0.17}}, "net_spin_moment_μB_per_formula_unit": 2.34}, "list_of_orders": [{"order": "parallel spins", "energy_meV_per_magnetic_atom": 0}, {"order": "spins opposed in none of the Y5–Y6 pairs at 3.62 Å, none of the Y6–Y6 pairs at 6.11 Å and half of the Y5–Y5 pairs at 9.13 Å", "energy_meV_per_magnetic_atom": 2.2}, {"order": "parallel spins (0.1 μB on Y)", "energy_meV_per_magnetic_atom": 2.8}]}, "ground_state": {"method": "r²SCAN+rVV10", "program": "dft", "energy_above_hull_meV_per_atom": 7}, "notes_on_the_results": {"notes": ["By their coarse meshes of k-points, the list's energies can be several meV off.", "The polarisation is averaged over about 0.1 eV, and is negative since it favours the minority spin.", "The magnetic order is undecided, since the lowest states are too close to rank with confidence. One of them has opposed spins and no net moment, and the values are for another. DFT often gives a metal weak moments that the real one lacks, so this one's may not be real.", "No state is clearly lower than this one, of those found from 14 collinear starts. The list's distances and energies, per magnetic atom, are from rougher runs with fewer k-points, on the structure relaxed from parallel spins. With the two compared states relaxed and with the full k-points, the best other state of short period (spins opposed in half of the Y5–Y6 pairs at 3.62 Å, half of Y6–Y6 at 6.11 Å and none of Y5–Y5 at 9.13 Å) lies 3.6 meV per magnetic atom higher. Most of the moment lies outside the spheres of the atoms that count as magnetic, so these energies aren't couplings between those atoms' spins. An order that turns over less often, as with two layers up and two down, or unevenly, as with one spin in four, lies closer to parallel spins, at +2.3 meV per magnetic atom with the full k-points, but isn't counted as the best other state. The list leaves out further states, from +4.5 up. One rougher run, whose opposed spins are slight within the atomic spheres, ended 2.6 meV per magnetic atom above parallel spins, and isn't counted among the other states. The atoms that count as magnetic here are 2/5 of the Y."]}}